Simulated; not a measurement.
{"material": "amorphous Si₅₅Mg₂₅Ta₁₁Ti₉ oxide", "family": "silicate, aluminate and oxynitride glasses", "design": {"Al": 0, "Mg": 25, "Sr": 0, "La": 0, "Y": 0, "Sc": 0, "Ta": 11, "Ti": 9, "nitrogen": 0}, "nominal_atomic_percent": {"Si": 19.61, "Mg": 8.91, "Ta": 3.92, "Ti": 3.21, "O": 64.35}, "method": "One small cell of this glass, which a learned potential quenched from the melt. r²SCAN in the DFT code relaxed the atoms without spin, in a cell whose volume the potential had set, and HSE06 was run on the result. A gap lies between a cell's highest filled and lowest empty levels at Γ, so tail and defect states count. The formation energy is from the elements' crystals and O₂ and N₂ molecules, with no correction. The quench is many orders of magnitude faster than any real melt's, and the glass has no hydrogen or pores, so a deposited film may be denser or lighter. This composition may crystallise or unmix when it is really melted.", "check_against_measurements": "None of these values has been checked against measurements.", "atoms_in_the_cell": {"Mg": 7, "O": 50, "Si": 16, "Ta": 2, "Ti": 3}, "shows_crystalline_order": false, "formation_energy_ev_per_atom": -2.96, "r2scan_gap_ev": 4.18, "hse06_gap_ev": 5.524, "relaxation": {"converged": true, "steps": 11, "energy_change_ev": -0.15, "largest_force_left_ev_per_angstrom": 0.023}, "structure_from_the_learned_potential": {"cubic_cell_side_angstrom": 10.288, "positions_angstrom": {"Mg": [[0.756, 1.223, 9.338], [8.873, 5.069, 7.356], [7.612, 6.97, 9.979], [1.356, 5.919, 6.591], [8.068, 2.896, 4.824], [5.701, 5.009, 6.152], [4.836, 7.514, 9.033]], "O": [[9.672, 6.959, 0.066], [2.706, 2.116, 3.99], [1.135, 4.936, 0.369], [1.706, 1.155, 7.366], [4.935, 1.018, 4.82], [2.48, 4.818, 3.615], [2.16, 2.881, 9.289], [4.725, 5.33, 2.397], [9.904, 5.879, 5.735], [2.165, 4.14, 6.554], [0.271, 5.597, 8.218], [7.278, 9.986, 3.364], [6.008, 3.865, 0.689], [7.3, 7.425, 3.843], [3.715, 4.871, 10.215], [7.888, 5.119, 9.1], [9.909, 6.711, 3.0], [6.78, 1.211, 6.759], [0.391, 9.015, 6.747], [4.381, 6.076, 4.912], [3.448, 10.078, 2.891], [9.177, 0.456, 5.191], [4.397, 2.329, 7.128], [2.714, 3.137, 1.572], [3.579, 8.685, 0.57], [1.564, 9.744, 9.196], [8.149, 4.538, 3.894], [3.717, 8.903, 8.066], [5.469, 8.148, 6.052], [7.646, 2.214, 9.113], [9.793, 9.493, 2.947], [0.518, 3.217, 2.954], [5.427, 8.501, 2.312], [7.323, 6.212, 6.302], [1.152, 8.605, 1.235], [0.044, 1.593, 0.789], [6.141, 3.301, 5.393], [2.585, 7.518, 6.229], [7.883, 8.239, 1.385], [9.13, 0.602, 7.75], [8.773, 1.774, 3.081], [8.625, 3.118, 6.777], [4.604, 6.151, 7.441], [8.798, 3.654, 1.239], [2.741, 10.11, 5.408], [5.723, 6.492, 0.214], [1.908, 7.156, 9.47], [3.156, 7.383, 2.942], [6.752, 7.864, 8.416], [8.112, 8.719, 6.356]], "Si": [[3.661, 5.917, 3.437], [3.851, 8.675, 2.206], [9.742, 2.529, 1.922], [6.959, 8.525, 2.709], [5.514, 1.946, 6.012], [2.419, 3.948, 0.207], [4.169, 7.139, 6.224], [8.782, 0.224, 3.619], [6.892, 7.755, 6.82], [5.062, 5.169, 0.811], [0.619, 6.14, 9.671], [3.448, 0.687, 4.243], [9.29, 9.788, 6.523], [2.063, 8.602, 10.211], [2.113, 3.316, 3.074], [8.039, 1.846, 7.602]], "Ta": [[8.69, 6.168, 4.358], [2.239, 9.501, 7.135]], "Ti": [[7.615, 3.723, 10.163], [2.627, 2.741, 7.433], [9.813, 8.024, 1.771]]}}, "structure_relaxed_by_dft": {"cubic_cell_side_angstrom": 10.288, "positions_angstrom": {"Mg": [[0.983, 1.27, 9.479], [8.875, 5.021, 7.356], [7.623, 6.976, 9.972], [1.318, 5.937, 6.593], [8.143, 2.921, 4.794], [5.657, 4.948, 6.14], [4.855, 7.481, 8.993]], "O": [[9.653, 6.96, 0.085], [2.679, 2.112, 4.002], [1.12, 4.947, 0.38], [1.789, 1.169, 7.431], [4.928, 1.041, 4.789], [2.513, 4.813, 3.636], [2.225, 2.932, 9.327], [4.769, 5.356, 2.405], [9.875, 5.84, 5.742], [2.071, 4.117, 6.58], [0.252, 5.594, 8.231], [7.262, 9.994, 3.354], [5.988, 3.883, 0.653], [7.257, 7.406, 3.82], [3.7, 4.956, 10.26], [7.887, 5.085, 9.117], [9.867, 6.715, 3.027], [6.725, 1.209, 6.757], [0.382, 9.002, 6.755], [4.384, 6.062, 4.925], [3.413, 10.076, 2.903], [9.162, 0.429, 5.168], [4.428, 2.531, 7.006], [2.714, 3.166, 1.595], [3.558, 8.667, 0.583], [1.593, 9.734, 9.216], [8.144, 4.565, 3.854], [3.736, 8.892, 8.024], [5.457, 8.124, 6.051], [7.644, 2.211, 9.095], [9.767, 9.506, 2.909], [0.508, 3.26, 2.994], [5.411, 8.523, 2.308], [7.301, 6.16, 6.258], [1.148, 8.562, 1.266], [0.135, 1.608, 0.858], [6.22, 3.293, 5.303], [2.579, 7.508, 6.233], [7.876, 8.224, 1.398], [9.045, 0.535, 7.718], [8.777, 1.788, 3.084], [8.625, 3.07, 6.757], [4.591, 6.12, 7.438], [8.822, 3.659, 1.218], [2.766, 10.128, 5.438], [5.735, 6.524, 0.201], [1.881, 7.155, 9.459], [3.165, 7.378, 2.962], [6.766, 7.815, 8.373], [8.131, 8.632, 6.278]], "Si": [[3.689, 5.915, 3.447], [3.833, 8.671, 2.214], [9.76, 2.558, 1.932], [6.942, 8.528, 2.713], [5.538, 1.987, 5.95], [2.429, 4.005, 0.245], [4.16, 7.12, 6.239], [8.769, 0.229, 3.595], [6.886, 7.709, 6.78], [5.081, 5.206, 0.813], [0.589, 6.141, 9.681], [3.439, 0.693, 4.247], [9.271, 9.755, 6.5], [2.043, 8.572, 10.236], [2.11, 3.329, 3.091], [8.011, 1.81, 7.584]], "Ta": [[8.647, 6.172, 4.392], [2.236, 9.515, 7.156]], "Ti": [[7.606, 3.691, 10.161], [2.667, 2.797, 7.463], [9.788, 8.01, 1.798]]}}, "run_times": ["a learned potential's quench at 7 K/ps in LAMMPS, 4 melts to a run, 4 runs (399 to 401 atoms): 4,118 to 4,153 s each on 4 vCPUs (AMD EPYC).", "a learned potential's quench of 6 small cells in LAMMPS (82 atoms): 188 s on 4 vCPUs (AMD EPYC).", "r²SCAN relaxation, 6 runs (78 to 82 atoms): 40 to 321 s each on 16 vCPUs (AMD EPYC, Intel Xeon).", "r²SCAN single point, 6 runs (78 to 82 atoms): 5 to 63 s each on 16 vCPUs (AMD EPYC, Intel Xeon).", "HSE06 single point, 6 runs (78 to 82 atoms): 12 to 20 s each on 16 vCPUs (AMD EPYC)."]}